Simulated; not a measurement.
{"film": "amorphous In–Ga–Zn oxide (In:Ga:Zn = 1:1:2)", "defect": "one F in place of an O", "series": "F atoms in place of O in amorphous In–Ga–Zn oxide (In:Ga:Zn = 1:1:2), from site to site", "method": "Plane-wave PAW DFT in our DFT code, at the one k-point (¼, ¼, ¼) and at the film's own fixed lattice. r²SCAN found the structures, with the middle of a smooth cutoff at 330 eV in the searches and then at 540 eV. HSE06, DD-PBE0 and HISS are single points at those structures, at 510 eV. DD-PBE0 has 1/ε∞ = 0.28 of exact exchange, by the film's calculated ε∞, and HISS is a double range-separated hybrid. An even number of electrons was relaxed without spin, and then tested for a lower magnetic state in r²SCAN, but not in the hybrids. \"HSE06, relaxed\" is no single point, but has each structure converged again in HSE06. At each charge DFT relaxed starting structures about the site. Where a first round of those gave a form of the wanted sort, with an even number of electrons, a learned potential proposed more. The lowest form of that sort was taken, which needn't be the lowest in the cell. Where hops were searched, it then settled, step by step, into any lower minimum that it reaches with its charge kept, either over less than 0.2 eV or, if that minimum is no hop away, by a way no higher than its lowest hop. The film wasn't annealed about it. At +1 it's the ion F⁻ at the chosen O's site, or within 2.5 Å of it. At −1, r²SCAN searched for a form that traps two further electrons on metals, of which one lies within 4.2 Å of that site or of the ion. Where there is none, or the level (+1/−1) lies over the conduction edge, it's a shallow donor as far as this search shows, and any such trap is at most metastable. Its starts had the ion at or beside its site, so that form and level are for an ion that has had no time to diffuse away. Parting into a neutral vacancy and a distant ion is often lower, and is estimated apart, where both were calculated. That adds the vacancy's formation energy to that of the added ion that is its cell's lowest in r²SCAN, with no interaction or barrier. Charge 0 wasn't searched, since all three traps of one electron that we tested gave it to the band in a larger cell. A hop moves the defect by over 1.5 Å, or changes which anions are bonded to each other. It keeps its charge all the way, and in r²SCAN has a barrier back of at least 0.15 eV. Ways on which the charge leaves for a band weren't aimed at, and don't count. A move of under 2.5 Å counts only if the ion both loses a metal and gains one. Changing places with an O was hardly searched. A hop may only cross the void that it's in, and leaving that can take several times as much, so the lowest doesn't show how mobile it is. Its hops were aimed at places between the film's atoms. Most leave its own site vacant, though an O may move in. Those by way of a second vacancy, which may be far lower, weren't searched. A hop's barrier is r²SCAN's highest saddle over the start, with no zero-point energy or correction for images. Where it has several, those within 0.1 eV of that one were tested too, and some lower ones, as where its prefactor is large. Its rate adds the waiting time over any of them that lengthens the wait by a quarter or more in some method. An untested one may still be the slowest. A rate is along that one way, and counts no time in any minimum but the start. A hop's end may fall further. A single hop may be undone, so these aren't the activation energies of diffusion. Climbing-image nudged elastic bands (NEBs) ran towards the likeliest neighbouring minima. A saddle was sought at each hump, and any that converged was relaxed down both sides, until saddles, or NEBs with no hump, joined the two ends, or a few rounds had run. The lowest hops found are given, with each sort of end in turn. Rates are from harmonic transition-state theory with quantum modes and no thermal expansion, times Skodje and Truhlar's tunnelling factor for a parabolic barrier. A prefactor is one saddle's rate divided by exp(−barrier/kT), so it includes the zero-point energy, which the barrier leaves out. Every method's rate has r²SCAN's prefactor, in which any other mode within 15 cm⁻¹ of zero counts as 15. The modes are the whole cell's, at the lower cutoff. Structures and charges are r²SCAN's. A way that was still unjoined after a few rounds of NEBs was dropped, unless those put it under every joined hop, in which case more were run. In, Ga and Zn count as bonded to O, F or N within 2.65, 2.35 and 2.5 Å, and to Cl within 0.35 more. Two anions are bonded within 2.1 Å, or 2.3 with Cl. A metal's count of O leaves out an added O₂. Its bond to O is broken or made if it passes that length by 0.15 Å on both sides.", "film's_making": "The film is modelled by 8 cubic, periodic and stoichiometric cells of 162 atoms, with no surface and no hydrogen of their own. A learned potential cooled each from a melt, at 30 K/ps from 1,900 to 700 K, at no pressure. Most compositions were cooled more slowly, but those like this one then tend to crystallise. r²SCAN relaxed the cells to zero pressure, though a cube keeps a shear stress of about 1 GPa, and aged them: it put a vacancy (neutral, and +2) or a proton at each O, or a hydride beside each metal atom, relaxed, undid that and relaxed again, and kept any form that was over 0.04 eV lower with no O–O or metal–metal bond. A wider search can still find lower ones. A sputtered or ALD film isn't made so, and its structure may differ.", "known_errors": "At 14 sites of seven such defects in two compositions, r²SCAN's search was repeated with about twice the starts and paths. Two, of F and Cl in an O's place, found lower starts and hadn't ended. Of the others' 14 lowest barriers, eight stayed within 0.05 eV, and six fell, by 3 to 23%, so a lower hop is often missed. Converged again in cells four times as large, in r²SCAN at the lower cutoff, 13 barriers moved by 0.06 eV (root mean square; 4% of their mean), and one of them by about 20%. Another, which moves 26 atoms, didn't converge there. At the same structures, 94 r²SCAN barriers, none of them O₂'s, differed in VASP by 0.05 eV (root mean square; 4% of their mean), and the oxide ion's by 9%. Against the RPA at the same structures, 131 barriers of F, Cl, N₂ and the oxide ion differed by 8% in r²SCAN, 4% in HSE06, 5% in DD-PBE0 and 14% in HISS (root mean squares, over their mean of 1.3 eV). These defects' prefactors weren't tested, and nor was the harmonic approximation.", "lab_check": "We know of no measured barrier or rate that is surely this defect's, so these values are unchecked.", "cell": {"atoms": "In18 Ga18 Zn36 O90", "side_Å": 12.61, "film's_density_g/cm³": 5.67}, "site": "cell 3, site 109 (In2Zn2), an O that was chosen at random, apart from its cell's others", "charges": [{"charge": "+1", "start": {"it_is": "a fluoride ion", "its_anions": [{"atom": "F", "its_metals_(and_how_many_O_each_has)": "Zn at 2.10 Å (3 O), In at 2.16 Å (4 O), In at 2.30 Å (5 O)", "Bader_charge_e": -0.8}]}, "search": "18 relaxations at neighbouring places, 18 NEBs and 17 saddles, some of which may be the same", "hops": [{"hop": "F changes places with an O", "its_move_Å": 3.04, "its_metals": {"kept": "In", "lost": "InZn", "gained": "In2Zn"}, "from_its_site_at_the_start_and_the_end_Å": [0.3, 2.8], "an_O_ends_within_1_Å_of_where_it_was": true, "saddles_on_the_way": 6, "film's_change": {"furthest_move": "F by 3.04 Å", "move_over_0.5_Å": "1 F, 1 O and 1 Zn", "bonds_broken": "2 In–O and 1 Zn–O", "bonds_made": "1 In–O and 2 Zn–O"}, "saddle": {"its_unstable_mode_moves_most": "F", "its_anions": [{"atom": "F", "its_metals_(and_how_many_O_each_has)": "In at 2.08 Å (4 O), In at 2.13 Å (5 O)", "Bader_charge_e": -0.81}], "atoms_within_3.5_Å_of_the_moving_F_xyz": "F 0.00 0.00 0.00; In -1.64 1.04 -0.75; In 1.68 -1.06 0.76; O -0.67 2.40 0.56; O 1.72 -1.50 -1.24; Zn 0.07 -1.57 -2.19; O 0.07 -2.11 1.70; O -1.06 0.11 -2.55; O -2.80 -0.12 0.51; O 2.68 0.92 0.37; Zn -1.75 -1.45 1.79; In 1.44 2.55 0.46; Zn 0.69 0.63 -3.33", "imaginary_wavenumber_cm⁻¹": 45}, "end": {"it_is": "a fluoride ion", "its_anions": [{"atom": "F", "its_metals_(and_how_many_O_each_has)": "In at 2.26 Å (5 O), Zn at 2.28 Å (4 O), In at 2.32 Å (4 O), In at 2.38 Å (4 O)", "Bader_charge_e": -0.81}]}, "end_over_the_start_eV": {"r²SCAN": 0.03, "HSE06": 0.06, "DD-PBE0": 0.06, "HISS": 0.06, "HSE06, relaxed": 0.05}, "barrier_eV": {"r²SCAN": 2.02, "HSE06": 2.05, "DD-PBE0": 2.06, "HISS": 2.08, "HSE06, relaxed": 2.05}, "barrier's_range_across_methods": {"eV": 0.06, "percent_of_their_mean": 3}, "zero-point_change_eV": 0.01, "rates": {"100 °C": {"prefactor_THz": 13.0, "log10_of_the_rate_per_second": {"r²SCAN": -14.1, "HSE06": -14.6, "DD-PBE0": -14.8, "HISS": -14.9, "HSE06, relaxed": -14.5}, "range_in_decades": 0.8}, "250 °C": {"prefactor_THz": 15.0, "log10_of_the_rate_per_second": {"r²SCAN": -6.3, "HSE06": -6.6, "DD-PBE0": -6.7, "HISS": -6.8, "HSE06, relaxed": -6.5}, "range_in_decades": 0.6}, "400 °C": {"prefactor_THz": 15.0, "log10_of_the_rate_per_second": {"r²SCAN": -1.9, "HSE06": -2.2, "DD-PBE0": -2.3, "HISS": -2.4, "HSE06, relaxed": -2.1}, "range_in_decades": 0.4}}}], "barriers_of_the_other_hops_that_were_found,_in_r²SCAN_at_the_lower_cutoff_eV": [2.73, 3.26, 3.48], "notes": ["r²SCAN's search also met a minimum 0.14 eV under the start, with the defect 3.0 Å away and 5 of the atoms moved by over 0.5 Å."]}], "note_on_the_runs": "A run of rough relaxations has up to four, with the time of all and the steps of the longest.", "run_times": ["rough r²SCAN relaxations of a search, in our DFT code, 5 runs (162 atoms): 215 to 1,704 s each on 4 vCPUs (AMD EPYC, Intel Xeon).", "rough r²SCAN bands, with their saddles and descents, in our DFT code, 18 runs (162 atoms): 309 to 4,079 s each on 4 vCPUs (AMD EPYC, Intel Xeon).", "r²SCAN saddle search and single point, in our DFT code (162 atoms): 382 s on 8 vCPUs (Intel Xeon).", "single points in HSE06, DD-PBE0, HISS, with the search for lower states, in our DFT code, 2 runs (162 atoms): 40 to 42 s each on one H100.", "HSE06 saddle search and single point, in our DFT code (162 atoms): 54 s on one H100.", "r²SCAN relaxation and single point, in our DFT code (162 atoms): 561 s on 8 vCPUs (Intel Xeon).", "HSE06 relaxation and single point, in our DFT code (162 atoms): 33 s on one H100.", "the whole cell's rough r²SCAN force constants, by finite differences, in our DFT code (162 atoms): 11,335 s on 4 vCPUs (AMD EPYC).", "the whole cell's rough r²SCAN force constants, by finite differences, in our DFT code (162 atoms): 193 s on one H100."]}